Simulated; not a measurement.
{"series": "Local modes of N_Se in bulk 2H-WSe₂, by charge", "what_changes": "the charge", "about": "These values are gathered from the members' own records, and the series may have further members that aren't given here. A pair of members is compared in the methods that have both. The methods disagree on it if two put it in opposite orders, each by more than any stated margin, and it's otherwise too close to tell if one is within that margin. Signs are counted likewise. A percentage is null where the mean size is within the margin. Agreement between methods doesn't show that they're right.", "quantities": [{"quantity": "the harmonic wavenumber of the highest local vibrational mode of the defect's light atoms and their neighbours, in cm⁻¹", "methods_and_checks": ["Plane-wave PAW DFT in VASP, by finite displacements, in cells of 64 to 224 sites. Each method relaxes the defect itself, on one fixed lattice. A mode counts as local only outside the host's phonon bands, so a defect with none may still vibrate faster than one whose mode lies in a gap between them. Another method's value is for the mode that is highest in r²SCAN, though it may not be that method's own highest. It's r²SCAN's value times their ratio, which may be from a smaller cell or fewer k-points. A small v is a vacancy. For modes of heavier atoms, r²SCAN passed a check against 45 measured lines in semiconductors, with none in an oxide. It found no mode for one. Its harmonic values of the rest were 2.0% off on average and 9% at worst, and its changes between defects in one host were 8% off, with the right sign in 269 of the 270 that were over 3%. HSE06 was about 2% off, and PBEsol and RPBE 3 to 4% too low."], "members": [{"member": "-1", "note": "In r²SCAN it lies 84% above the host's phonon bands. The light atom with the largest share is N (97%), which is nearest to W at 2.02 Å and W at 2.02 Å.", "r²SCAN": 575.0, "HSE06": 577.0, "PBEsol": 571.0, "RPBE": 560.0}, {"member": "0", "note": "In r²SCAN it lies 88% above the host's phonon bands. The light atom with the largest share is N (94%), which is nearest to W at 2.00 Å and W at 2.00 Å.", "r²SCAN": 590.0, "HSE06": 600.0, "PBEsol": 576.0, "RPBE": 570.0}], "agreement": {"margin": 10.0, "all methods": {"on_each_member's_sign": {"agree": 2, "disagree": 0}, "on_each_pair's_order": {"agree": 0, "disagree": 0, "too_close_to_tell": 1}}, "HSE06 against r²SCAN": {"on_each_member's_sign": {"agree": 2, "disagree": 0}, "on_each_pair's_order": {"agree": 1, "disagree": 0}, "mean_difference": 6.0, "mean_absolute_difference_as_percent_of_the_mean_size": 1.0, "mean_absolute_difference_in_changes_between_members_as_percent_of_their_mean_size": 53.3}, "PBEsol against r²SCAN": {"on_each_member's_sign": {"agree": 2, "disagree": 0}, "on_each_pair's_order": {"agree": 0, "disagree": 0, "too_close_to_tell": 1}, "mean_difference": -9.0, "mean_absolute_difference_as_percent_of_the_mean_size": 1.5, "mean_absolute_difference_in_changes_between_members_as_percent_of_their_mean_size": 66.7}, "RPBE against r²SCAN": {"on_each_member's_sign": {"agree": 2, "disagree": 0}, "on_each_pair's_order": {"agree": 0, "disagree": 0, "too_close_to_tell": 1}, "mean_difference": -17.5, "mean_absolute_difference_as_percent_of_the_mean_size": 3.0, "mean_absolute_difference_in_changes_between_members_as_percent_of_their_mean_size": 33.3}}}]}